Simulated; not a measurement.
{"film": "amorphous InGaZnO₄ of low density (5.53 g/cm³)", "defect": "an added H₂ molecule", "series": "H₂ molecules in amorphous InGaZnO₄ of low density (5.53 g/cm³), from site to site", "method": "Plane-wave PAW DFT in our DFT code, at the one k-point (¼, ¼, ¼) and at the film's own fixed lattice. r²SCAN found the structures, with the middle of a smooth cutoff at 330 eV in the searches and then at 540 eV. HSE06, DD-PBE0 and HISS are single points at those structures, at 510 eV. DD-PBE0 has 1/ε∞ = 0.292 of exact exchange, by the film's calculated ε∞, and HISS is a double range-separated hybrid. An even number of electrons was relaxed without spin, and then tested for a lower magnetic state in r²SCAN, but in the hybrids only at saddles with a narrow gap. \"HSE06, relaxed\" is no single point, but has each structure converged again in HSE06. At each charge DFT relaxed starting structures about the site, and for a full shell that stayed there a learned potential proposed more. The lowest form at the site was taken, which needn't be the lowest in the cell. Where hops were searched, it then settled, step by step, into any lower minimum that it reaches with its electrons kept, either over less than 0.2 eV or, if that minimum is no hop away, by a way no higher than its lowest hop. Values are for the settled form unless they say otherwise. Only intact H₂ was searched, and a split pair may lie lower. Its turning is treated as a harmonic vibration, which is crude in a wide void. A hop moves an O or H by over 1.5 Å to another site, or changes what an H is bonded to. It keeps any trapped electrons at every minimum and saddle on its way, and in r²SCAN has a barrier back of at least 0.15 eV. Its barrier is r²SCAN's highest saddle over the start, with no zero-point energy or correction for images. Where it has several, those within 0.1 eV of that one were tested too, and some lower ones, as where its prefactor is large. Its rate adds the waiting time over any of them that lengthens the wait by a quarter or more in some method. An untested one may still be the slowest. A rate is along that one way, and counts no time in any minimum but the start. A hop's end may fall further. A single hop may be undone, so these aren't the activation energies of diffusion. Climbing-image nudged elastic bands (NEBs) ran towards the likeliest neighbouring minima. A saddle was sought at each hump, and any that converged was relaxed down both sides, until saddles, or NEBs with no hump, joined the two ends, or a few rounds had run. The lowest hops found are given, with each sort of end in turn. Rates are from harmonic transition-state theory with quantum modes and no thermal expansion, times Skodje and Truhlar's tunnelling factor for a parabolic barrier. A prefactor is one saddle's rate divided by exp(−barrier/kT), so it includes the zero-point energy, which the barrier leaves out. Every method's rate has r²SCAN's prefactor, in which any other mode within 15 cm⁻¹ of zero counts as 15. The modes are the whole cell's, at the lower cutoff. Structures and charges are r²SCAN's. In, Ga and Zn count as bonded to O within 2.65, 2.35 and 2.5 Å, and to H within 2.45, 2.2 and 2.25. A bond to O is broken or made if it passes that by 0.15 Å on both sides. Coordinates are in Å from the O, the vacant site, the H or the middle of two H.", "film's_making": "The film is modelled by 8 cubic, periodic and stoichiometric cells of 168 atoms, with no surface and no hydrogen of their own. A learned potential cooled each from a melt, at 10 K/ps from 1,900 to 700 K, in a swollen box that it then released, which left it less dense, with wider voids. r²SCAN relaxed the cells to zero pressure, though a cube keeps a shear stress of about 1 GPa, and aged them: it put a vacancy (neutral, and +2) or a proton at each O, or a hydride beside each metal atom, relaxed, undid that and relaxed again, and kept any form that was over 0.04 eV lower with no O–O or metal–metal bond. A wider search can still find lower ones. A sputtered or ALD film isn't made so, and its structure may differ.", "known_errors": "At 34 sites r²SCAN's search was repeated with twice the effort and another seed. Of their 50 lowest barriers, 37 stayed within 0.05 eV. The rest moved by a median of 24%, and three several-fold, mostly as the defect began in another form. At the full cutoff and with opposite finite differences, 12 hops' r²SCAN prefactors moved by 0.08 of a decade (root mean square; 20%), but the harmonic approximation itself wasn't tested. Converged again in cells eight times as large, in r²SCAN at the lower cutoff, 61 barriers moved by 0.10 eV (root mean square; 12% of their mean), and most where the defect rearranges the film widely. Nine more had saddles whose filled level lay over r²SCAN's conduction edge or within 0.3 eV of it, and at least four of those ionised. Even with their electrons kept at the defect, the nine fell by 25% on average (17% in HSE06 at those structures), and two by over 75%. At the same structures, 31 r²SCAN barriers differed in VASP by 0.05 eV (root mean square; 6%). Against the RPA at the same structures, 36 barriers of defects with H were on average 12% lower in r²SCAN, and 7 to 8% in HSE06 and DD-PBE0, while HISS's scattered by 12%. For 24 of bare vacancies, the root mean square difference was 5% in HSE06 and DD-PBE0, 10% in r²SCAN and 14% in HISS.", "lab_check": "We found no measured barrier or rate that is known to be this defect's, so these values are unchecked. Models of films' anneals and transistors' drift that were built on like calculations have missed their tests against measurements.", "cell": {"atoms": "In24 Ga24 Zn24 O96", "side_Å": 12.94, "film's_density_g/cm³": 5.53}, "site": "cell 2, site 116, an O that was chosen beside its cell's widest void", "charges": [{"charge": "0", "start": {"hydrogen_is": "one H on metal and a hydroxyl", "hydrogen": [{"nearest_O_Å": 0.976, "next_O_Å": 2.65, "between_those_O_Å": 2.84, "nearest_O's_metals": "Ga at 2.01 Å (5 O), Zn at 2.02 Å (5 O), Ga at 2.21 Å (5 O)", "other_H_Å": 1.827, "Bader_charge_e": 0.58}, {"nearest_O_Å": 2.616, "its_metals": "Zn at 1.59 Å (3 O)", "other_H_Å": 1.827, "Bader_charge_e": -0.43}]}, "search": "66 relaxations at neighbouring places, 45 NEBs and 43 saddles", "ionising": "It can give electrons to the conduction band, as it becomes two hydroxyls. In r²SCAN the lowest such way found has its top 1.63 eV over the start. That is only an upper bound, and has no rate, since the band lies well over its true edge at this k-point.", "hops": [{"hop": "from one H on metal and a hydroxyl to H₂", "saddles_on_the_way": 1, "H_moves_Å": [1.3, 0.24], "film's_change": {"furthest_move": "Zn by 0.67 Å", "move_over_0.5_Å": "1 Zn", "bonds_broken": "1 Zn–O", "bonds_made": "1 Zn–O"}, "saddle": {"its_unstable_mode_moves_most": "H", "hydrogen": [{"nearest_O_Å": 1.409, "next_O_Å": 2.99, "between_those_O_Å": 3.32, "nearest_O's_metals": "Ga at 1.93 Å (5 O), Zn at 1.96 Å (5 O), Ga at 2.02 Å (5 O)", "other_H_Å": 0.891, "Bader_charge_e": 0.34}, {"nearest_O_Å": 2.278, "its_metals": "Zn at 1.78 Å (3 O)", "other_H_Å": 0.891, "Bader_charge_e": -0.35}], "atoms_within_3.5_Å_of_the_moving_H_xyz": "H 0.00 0.00 0.00; H 0.00 -0.61 0.64; O -0.37 1.03 -0.89; Ga -2.23 0.64 -0.54; Zn 1.04 -2.06 0.66; Ga -0.13 2.80 0.05; Zn 0.50 0.92 -2.65; O -2.80 -0.19 1.03; O 2.51 -1.04 1.25; O 1.72 2.41 0.45; O -1.80 2.26 0.85; O 2.58 0.57 -1.65; O -2.51 -0.92 -1.59; Zn -1.81 1.01 2.42; O 0.18 -3.35 -0.37; In 3.29 0.86 0.47", "imaginary_wavenumber_cm⁻¹": 443}, "end": {"hydrogen_is": "H₂", "hydrogen": [{"nearest_O_Å": 2.149, "other_H_Å": 0.757, "Bader_charge_e": 0.07}, {"nearest_O_Å": 2.605, "other_H_Å": 0.757, "Bader_charge_e": -0.08}]}, "end_over_the_start_eV": {"r²SCAN": 0.33, "HSE06": 0.38, "DD-PBE0": 0.38, "HISS": 0.36, "HSE06, relaxed": 0.38}, "barrier_eV": {"r²SCAN": 0.49, "HSE06": 0.55, "DD-PBE0": 0.58, "HISS": 0.62, "HSE06, relaxed": 0.56}, "barrier's_range_across_methods": {"eV": 0.13, "percent_of_their_mean": 23}, "zero-point_change_eV": -0.09, "rates": {"100 °C": {"prefactor_THz": 25.0, "log10_of_the_rate_per_second": {"r²SCAN": 6.7, "HSE06": 5.9, "DD-PBE0": 5.6, "HISS": 5.0, "HSE06, relaxed": 5.8}, "range_in_decades": 1.7, "H's_rate_over_D's": 2.6}, "250 °C": {"prefactor_THz": 11.0, "log10_of_the_rate_per_second": {"r²SCAN": 8.3, "HSE06": 7.7, "DD-PBE0": 7.5, "HISS": 7.1, "HSE06, relaxed": 7.7}, "range_in_decades": 1.2, "H's_rate_over_D's": 2.0}, "400 °C": {"prefactor_THz": 7.3, "log10_of_the_rate_per_second": {"r²SCAN": 9.2, "HSE06": 8.7, "DD-PBE0": 8.5, "HISS": 8.2, "HSE06, relaxed": 8.7}, "range_in_decades": 0.9, "H's_rate_over_D's": 1.8}}}, {"hop": "the proton moves to another O", "saddles_on_the_way": 1, "places_move,_whichever_atoms_take_them,_by_Å": {"the hydroxyl's O": 2.66, "the proton": 1.44, "the hydride": 0.57}, "film's_change": {"furthest_move": "Zn by 0.50 Å", "bonds_broken": "1 Zn–O", "bonds_made": "2 Zn–O"}, "saddle": {"its_unstable_mode_moves_most": "H", "hydrogen": [{"nearest_O_Å": 1.189, "next_O_Å": 1.27, "between_those_O_Å": 2.36, "nearest_O's_metals": "Zn at 1.99 Å (5 O), Ga at 2.01 Å (5 O), In at 2.31 Å (6 O)", "other_H_Å": 2.932, "Bader_charge_e": 0.61}, {"nearest_O_Å": 2.609, "its_metals": "Zn at 1.59 Å (3 O), Zn at 2.17 Å (5 O)", "other_H_Å": 2.932, "Bader_charge_e": -0.43}], "atoms_within_3.5_Å_of_the_moving_H_xyz": "H 0.00 0.00 0.00; O 0.72 0.75 0.58; O -1.01 -0.16 -0.75; Ga -1.01 1.74 0.27; O 1.90 -0.69 -1.52; Zn -0.21 -0.33 -2.54; In 2.65 -0.51 0.57; Zn 0.77 1.20 2.52; Ga -2.83 -0.66 -0.38; H -0.97 -2.21 1.66; O -2.56 1.02 1.03; O 1.80 -2.36 1.32; Zn 0.07 -3.15 0.92; Zn 2.43 1.15 -2.02; O -1.49 2.82 -1.15; O -0.43 2.93 1.71", "imaginary_wavenumber_cm⁻¹": 996}, "end": {"hydrogen_is": "one H on metal and a hydroxyl", "hydrogen": [{"nearest_O_Å": 0.991, "next_O_Å": 1.76, "between_those_O_Å": 2.53, "nearest_O's_metals": "Zn at 2.01 Å (5 O), Ga at 2.13 Å (5 O), In at 2.34 Å (6 O)", "other_H_Å": 3.011, "Bader_charge_e": 0.62}, {"nearest_O_Å": 2.604, "its_metals": "Zn at 1.59 Å (3 O), Zn at 2.18 Å (5 O)", "other_H_Å": 3.011, "Bader_charge_e": -0.43}]}, "end_over_the_start_eV": {"r²SCAN": 0.49, "HSE06": 0.46, "DD-PBE0": 0.45, "HISS": 0.46, "HSE06, relaxed": 0.46}, "barrier_eV": {"r²SCAN": 0.66, "HSE06": 0.65, "DD-PBE0": 0.66, "HISS": 0.72, "HSE06, relaxed": 0.66}, "barrier's_range_across_methods": {"eV": 0.06, "percent_of_their_mean": 9}, "zero-point_change_eV": -0.12, "rates": {"100 °C": {"prefactor_THz": 130.0, "log10_of_the_rate_per_second": {"r²SCAN": 5.1, "HSE06": 5.3, "DD-PBE0": 5.1, "HISS": 4.4, "HSE06, relaxed": 5.2}, "range_in_decades": 0.9, "H's_rate_over_D's": 3.6}, "250 °C": {"prefactor_THz": 41.0, "log10_of_the_rate_per_second": {"r²SCAN": 7.2, "HSE06": 7.3, "DD-PBE0": 7.2, "HISS": 6.7, "HSE06, relaxed": 7.3}, "range_in_decades": 0.6, "H's_rate_over_D's": 2.7}, "400 °C": {"prefactor_THz": 23.0, "log10_of_the_rate_per_second": {"r²SCAN": 8.4, "HSE06": 8.5, "DD-PBE0": 8.4, "HISS": 8.0, "HSE06, relaxed": 8.4}, "range_in_decades": 0.5, "H's_rate_over_D's": 2.2}}}, {"hop": "the proton moves to another O", "saddles_on_the_way": 1, "places_move,_whichever_atoms_take_them,_by_Å": {"the hydroxyl's O": 3.05, "the proton": 2.48, "the hydride": 0.69}, "film's_change": {"furthest_move": "Zn by 0.52 Å", "move_over_0.5_Å": "1 Zn", "bonds_broken": "1 Zn–O", "bonds_made": "1 Zn–O"}, "saddle": {"its_unstable_mode_moves_most": "H", "hydrogen": [{"nearest_O_Å": 1.159, "next_O_Å": 1.31, "between_those_O_Å": 2.44, "nearest_O's_metals": "Ga at 1.84 Å (4 O), In at 2.16 Å (6 O)", "other_H_Å": 3.781, "Bader_charge_e": 0.63}, {"nearest_O_Å": 2.553, "its_metals": "Zn at 1.59 Å (3 O), Zn at 2.16 Å (5 O)", "other_H_Å": 3.781, "Bader_charge_e": -0.43}], "atoms_within_3.5_Å_of_the_moving_H_xyz": "H 0.00 0.00 0.00; O 0.03 -0.55 -1.02; O -0.06 0.90 0.95; Zn 0.94 2.04 -0.14; O -2.40 -0.44 0.55; Ga -1.81 1.04 1.59; In -2.08 -0.80 -1.40; Ga 1.19 -1.87 -1.56; O 2.88 1.28 0.53; O -0.51 2.65 -1.71; O 0.49 -2.67 1.81; Zn 0.97 -1.18 2.90", "imaginary_wavenumber_cm⁻¹": 637}, "end": {"hydrogen_is": "one H on metal and a hydroxyl", "hydrogen": [{"nearest_O_Å": 0.976, "next_O_Å": 2.37, "between_those_O_Å": 2.83, "nearest_O's_metals": "Ga at 1.91 Å (4 O), In at 2.32 Å (6 O)", "other_H_Å": 3.78, "Bader_charge_e": 0.61}, {"nearest_O_Å": 2.557, "its_metals": "Zn at 1.60 Å (3 O), Zn at 2.02 Å (5 O)", "other_H_Å": 3.78, "Bader_charge_e": -0.43}]}, "end_over_the_start_eV": {"r²SCAN": 0.46, "HSE06": 0.45, "DD-PBE0": 0.45, "HISS": 0.49, "HSE06, relaxed": 0.46}, "barrier_eV": {"r²SCAN": 0.86, "HSE06": 0.82, "DD-PBE0": 0.83, "HISS": 0.85, "HSE06, relaxed": 0.82}, "barrier's_range_across_methods": {"eV": 0.04, "percent_of_their_mean": 5}, "zero-point_change_eV": -0.1, "rates": {"100 °C": {"prefactor_THz": 180.0, "log10_of_the_rate_per_second": {"r²SCAN": 2.7, "HSE06": 3.2, "DD-PBE0": 3.0, "HISS": 2.7, "HSE06, relaxed": 3.2}, "range_in_decades": 0.5, "H's_rate_over_D's": 3.7}, "250 °C": {"prefactor_THz": 69.0, "log10_of_the_rate_per_second": {"r²SCAN": 5.6, "HSE06": 6.0, "DD-PBE0": 5.8, "HISS": 5.6, "HSE06, relaxed": 5.9}, "range_in_decades": 0.4, "H's_rate_over_D's": 2.6}, "400 °C": {"prefactor_THz": 41.0, "log10_of_the_rate_per_second": {"r²SCAN": 7.2, "HSE06": 7.5, "DD-PBE0": 7.4, "HISS": 7.2, "HSE06, relaxed": 7.5}, "range_in_decades": 0.3, "H's_rate_over_D's": 2.1}}}]}], "note_on_the_runs": "A run of rough relaxations has up to four, with the time of all and the steps of the longest.", "run_times": ["rough r²SCAN relaxations of a search, in our DFT code, 18 runs (170 atoms): 86 to 457 s each on 8 vCPUs (AMD EPYC).", "rough r²SCAN bands, with their saddles and descents, in our DFT code, 45 runs (170 atoms): 141 to 2,564 s each on 8 vCPUs (AMD EPYC, Intel Xeon).", "r²SCAN saddle search and single point, in our DFT code, 4 runs (170 atoms): 281 to 1,384 s each on 8 vCPUs (AMD EPYC).", "single points in HSE06, DD-PBE0, HISS, with the search for lower states, in our DFT code, 6 runs (170 atoms): 39 to 55 s each on one H200.", "HSE06 saddle search and single point, in our DFT code, 3 runs (170 atoms): 27 to 39 s each on one H200.", "r²SCAN relaxation and single point, in our DFT code, 3 runs (170 atoms): 227 to 279 s each on 8 vCPUs (AMD EPYC).", "HSE06 relaxation and single point, in our DFT code, 3 runs (170 atoms): 22 to 34 s each on one H200.", "the whole cell's rough r²SCAN force constants, by finite differences, in our DFT code, 4 runs (170 atoms): 177 to 218 s each on one H200."]}